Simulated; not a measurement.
{"formula": "Ba2InAlO5", "space_group": "Imma", "property": "elastic stiffness", "method": {"name": "r²SCAN, from the stresses under strains of about 1% with the atoms relaxed, at 0 K", "program": "dft", "known_error": "In our tests of r²SCAN on semiconductors and insulators without moments, the bulk modulus was typically 6% from the measured one (167 crystals), and the shear modulus 4%, mostly too high (57)."}, "notes": ["The constants are the independent ones, in Voigt's notation, with x along a and y in the plane of a and b.", "The first three moduli are a polycrystal's, as Hill's means of Reuss's and Voigt's bounds, and they give the sound speeds and the Debye temperature. The hydrostatic bulk modulus is a single crystal's, in the limit of zero pressure. The minimum conductivity is Cahill's estimate of what vibrations alone would carry in the same solid fully disordered, at high temperature, and isn't the crystal's.", "An elastically stable crystal can still have unstable vibrations.", "The remaining notes are on the crystal's structure and ground state.", "The gap of an oxide of Zn, Cd, In or tetravalent Sn in r²SCAN is often half the real one."], "caution": "The crystal's structure or ground state is in some doubt; see the notes after the results.", "structure": {"cell": {"a": 5.86, "b": 15.33, "c": 6.135}, "sites": [["Ba", "8h", 0, 0.1199, 0.5138], ["In", "4a", 0, 0, 0], ["Al", "4e", 0, 0.25, 0.0803], ["O", "4c", 0.25, 0.25, 0.25], ["O", "8g", 0.25, 0.0098, 0.25], ["O", "8h", 0, 0.1504, 0.9407]], "relaxed_in": "r²SCAN", "starting_structure": "a guess, made by putting other elements into another crystal's structure, and relaxing or resizing it with learned potentials"}, "values": {"bulk_modulus_GPa": 114, "shear_modulus_GPa": 60.0, "young_modulus_GPa": 153, "poisson_ratio": 0.28, "elastically_stable": true, "elastic_constants_GPa": {"C11": 231, "C12": 59.2, "C13": 75.5, "C22": 157, "C23": 85.0, "C33": 216, "C44": 53.4, "C55": 63.6, "C66": 59.4}, "density_g_per_cm3": 5.98, "hydrostatic_bulk_modulus_GPa": 112, "bulk_modulus_bounds_GPa": [112, 116], "shear_modulus_bounds_GPa": [59.1, 60.9], "universal_anisotropy_index": 0.19, "bulk_over_shear_modulus": 1.9, "young_moduli_along_x_y_z_GPa": [198, 120, 161], "linear_compressibilities_along_x_y_z_per_TPa": [2.56, 4.28, 2.05], "longitudinal_sound_speed_km_per_s": 5.7, "transverse_sound_speed_km_per_s": 3.17, "mean_sound_speed_km_per_s": 3.53, "debye_temperature_K": 423, "minimum_lattice_thermal_conductivity_W_per_m_K": 1.1}, "ground_state": {"method": "r²SCAN", "program": "dft", "energy_above_hull_meV_per_atom": 0, "magnetic_order": "none"}, "notes_on_the_results": {"notes": ["The remaining notes are on the crystal's structure and ground state.", "Learned potentials relaxed some other structures of this formula and put them higher, and DFT didn't calculate them, so one may still be lower."]}, "run_times": {"this_property": ["r²SCAN relaxation in a fixed cell for the elastic constants, 7 runs (18 atoms, 64 k-points): from 5 s (1 step) to 16 s (5 steps) on 16 vCPUs (AMD EPYC), summing to 86 s."]}}